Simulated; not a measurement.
{"material": "C2/c Ta₂O₅(100) on P-3m1 CaCd₂Sb₂(0001)", "family": "junctions of semiconductors and insulators", "design": {"substrate": "CaCd2Sb2", "film": "Ta2O5", "fit": 1}, "method": "One abrupt interface between two stoichiometric slabs in vacuum, at 0 K, with the film strained to the substrate. Indices are on the axes of each space group's standard setting. Each crystal was relaxed beforehand in r²SCAN+rVV10 in VASP. The learned potential PET-MAD ranked its faces and endings, and with D3 chose the arrangement, and but for magnetic metals and some other magnets set the film's thinning and inner displacements and each slab's far face, which DFT holds as they are. r²SCAN+rVV10 in our DFT code (PAW, 480 eV, dipole correction) relaxed up to 6 Å on each side of the interface, and the same atoms of each slab alone, for up to three pairs of endings. The values are those of the pair with the highest work of separation less the cost of its two cuts, which is the potential's less what the bare slabs gain in DFT. Band edges are those of the unstrained bulk crystals in HSE06, plus any spin–orbit shift from r²SCAN in VASP, lined up by the atoms' potentials in each slab's middle, and followed to the interface along any field there.", "check_against_measurements": {"summary": "The valence offsets were compared with published measurements on 103 pairs, whatever face was measured, and the conduction offsets on 40, many of them derived from measured gaps. They were 0.91 and 0.93 eV off (root mean square). Half of the valence offsets were within 0.38 eV, but 19 missed by over 1 eV, and the worst by 3.9 eV. Sorted afterwards, those with a face that is said to be made neutral by a partly filled plane, or with a warning of a field, did no better than predicting no change, and those with a gap of over 6 eV were about 1.2 eV off. The work and the dipole are unchecked. About a fifth of the library was added after this comparison: most of its magnets, ordered alloys and semimetals, every crystal of over 24 atoms, and those with Pr, Nd or a noble gas.", "properties": {"valence offset": {"bar": "missed, with a mean error in a change of 0.92 eV, against a bar of 0.35 and 1.76 for predicting no change", "least_change_taken_as_resolved": "0.95 eV"}, "conduction offset": {"bar": "missed, with a mean error in a change of 0.70 eV, against a bar of 0.35 and 1.42 for predicting no change", "least_change_taken_as_resolved": "0.95 eV"}}}, "known_limit": "Our DFT code often warns that a k-mesh, which is shifted off Γ, lacks the crystal's symmetry. For 107 bulk crystals with that warning, the HSE06 gaps were within 0.1 eV of VASP's. Its effect on the slabs is untested.", "warnings": ["This is the B form of Ta₂O₅, which is made under pressure, and not the form of usual films.", "Nothing tests how far the two crystals would react in time, or whether this interface could be grown. Other faces, endings or oxygen contents can give very different values."], "caution": "Some of these results are doubtful; see the notes after them.", "substrate": {"formula": "CaCd2Sb2", "space_group": "P-3m1", "lattice_lengths_A": [4.666, 4.666, 7.579], "face": "(0001)", "cells_in_the_ending": 1, "outer_planes_before_relaxing": "Cd, Sb at 1.0 Å, Ca at 2.8 Å", "on_the_relaxed_bare_face": "each element's outermost atom lies at a depth of 0.0 Å for Cd, 0.5 Å for Sb and 2.5 Å for Ca", "hse06_gap_eV": 0.58, "r2scan_rvv10_gap_without_spin_orbit_coupling_eV": 0.54, "spin_orbit_coupling_included": true, "bare_ionisation_energy_eV": 4.0, "bare_electron_affinity_eV": 3.42}, "film": {"formula": "Ta2O5", "space_group": "C2/c", "lattice_lengths_A": [12.798, 4.838, 5.511], "face": "(100)", "cells_in_the_ending": 1, "outer_planes_before_relaxing": "O₂, Ta₂ at 0.8 Å, O₂ at 1.2 Å, O₂ at 2.5 Å", "on_the_relaxed_bare_face": "each element's outermost atom lies at a depth of 0.0 Å for O and 0.9 Å for Ta", "note": "The lattice lengths are the unstrained crystal's, and the bare levels the strained film's.", "hse06_gap_eV": 4.69, "r2scan_rvv10_gap_without_spin_orbit_coupling_eV": 3.68, "spin_orbit_coupling_included": true, "bare_ionisation_energy_eV": 8.97, "bare_electron_affinity_eV": 4.28}, "fit": "3 cells of Ta₂O₅(100) on 4 of CaCd₂Sb₂(0001), with [010] along [11-20], in 75.4 Å² and 186 atoms; the film is strained by −2.2% and −3.6% in the plane and +1.8% along its normal", "values": {"valence_offset_eV": -4.72, "conduction_offset_eV": -0.62, "work_of_separation_J_per_m2": 0.45, "shortest_distance_across_A": 2.4, "interface_dipole_eV": 0.24, "alignment": "a broken gap (type III), with the lower conduction edge in Ta₂O₅ and the higher valence edge in CaCd₂Sb₂"}, "standard_errors": {"valence_offset_eV": 0.2, "conduction_offset_eV": 0.2, "interface_dipole_eV": 0.2}, "definitions": {"valence_offset_eV": "The film's valence edge less the substrate's.", "conduction_offset_eV": "The film's conduction edge less the substrate's.", "work_of_separation_J_per_m2": "The energy to part the interface into two relaxed slabs, with the film still strained.", "shortest_distance_across_A": "The shortest distance between an atom of the substrate and one of the film.", "interface_dipole_eV": "How far joining raises the film's levels against the substrate's, from where a common vacuum level puts them.", "standard_errors": "Rough allowances for tied endings, a field in a slab, charge in r²SCAN's bands or a semimetal's gap on the k-mesh. They aren't statistical, and leave out the method's own error."}, "search": ["the learned potential PET-MAD, with D3's dispersion, relaxed 32 placings, and has a work of separation of 0.58 J/m² for this one", "CaCd₂Sb₂ ends, before relaxing and in one cell of its face, in Cd, Sb at 1.0 Å, Ca at 2.8 Å", "Ta₂O₅ ends, before relaxing and in one cell of its face, in O₂, Ta₂ at 0.8 Å, O₂ at 1.2 Å, O₂ at 2.5 Å"], "other_endings": [], "bonding": "shortest distance across 2.40 Å (O–Cd, the film's atom first); contacts within 1.17 times their covalent radii and 0.7 Å of both atoms' shortest: O–Cd 2.7 per nm² at 2.40–2.44 Å, Ta–Cd 1.3 per nm² at 3.67 Å", "structure": {"cell_A": [[4.666, 0.0, 0.0], [0.0, 16.163, 0.0], [0.0, 0.0, 53.76]], "symbols": "Cd Sb Ca Sb Cd Cd Sb Ca Sb Cd Cd Sb Ca Sb Cd Cd Sb Ca Sb Cd Cd Sb Ca Sb Cd Cd Sb Ca Sb Cd Cd Sb Ca Sb Cd Cd Sb Ca Sb Cd Cd Sb Ca Sb Cd Cd Sb Ca Sb Cd Cd Sb Ca Sb Cd Cd Sb Ca Sb Cd O O Ta Ta O O O O O O Ta Ta O O O O Ta Ta O O O O O O Ta Ta O O O O Ta Ta O O O O O O Ta Ta O O O O Ta Ta O O O O O O Ta Ta O O O O Ta Ta O O O O O O Ta Ta O O O O Ta Ta O O O O O O Ta Ta O O O O Ta Ta O O O O O O Ta Ta O O O O Ta Ta O O O O O O Ta Ta O O O O Ta Ta O O O O O O Ta Ta O O", "substrate_atoms": 60, "positions_from_the_learned_potential_A": [[2.33, 1.35, 6.6], [4.66, 2.7, 7.15], [0.0, 0.0, 9.11], [2.33, 1.35, 10.88], [-0.0, 2.69, 11.9], [2.33, 1.35, 13.86], [-0.0, 2.69, 14.87], [0.0, 0.0, 16.67], [2.33, 1.35, 18.46], [-0.0, 2.69, 19.48], [2.33, 1.35, 21.44], [0.01, 2.69, 22.43], [4.65, 16.06, 24.24], [2.28, 1.26, 25.94], [4.61, 2.72, 26.49], [4.66, 5.39, 6.6], [2.33, 6.74, 7.15], [2.33, 4.04, 9.11], [-0.0, 5.39, 10.88], [2.33, 6.73, 11.9], [-0.0, 5.39, 13.86], [2.33, 6.73, 14.87], [2.33, 4.04, 16.67], [-0.0, 5.39, 18.46], [2.33, 6.73, 19.48], [-0.0, 5.39, 21.44], [2.31, 6.74, 22.4], [2.39, 4.11, 24.25], [0.15, 5.46, 26.08], [2.51, 6.87, 26.87], [2.33, 9.43, 6.6], [4.66, 10.78, 7.15], [0.0, 8.08, 9.11], [2.33, 9.43, 10.88], [-0.0, 10.78, 11.9], [2.33, 9.43, 13.86], [-0.0, 10.78, 14.87], [-0.0, 8.08, 16.67], [2.33, 9.43, 18.46], [-0.0, 10.78, 19.48], [2.33, 9.43, 21.44], [0.01, 10.78, 22.41], [4.55, 8.1, 24.25], [2.07, 9.5, 25.98], [4.36, 10.72, 27.05], [4.66, 13.47, 6.6], [2.33, 14.82, 7.15], [2.33, 12.12, 9.11], [4.67, 13.47, 10.88], [2.33, 14.82, 11.9], [4.67, 13.47, 13.86], [2.33, 14.82, 14.87], [2.33, 12.12, 16.67], [4.67, 13.47, 18.46], [2.33, 14.82, 19.48], [4.67, 13.47, 21.44], [2.33, 14.81, 22.41], [2.43, 12.15, 24.28], [0.18, 13.39, 26.14], [2.55, 14.75, 26.94], [3.42, 15.59, 47.15], [2.93, 2.12, 47.16], [4.19, 0.96, 46.27], [2.17, 3.65, 46.27], [0.59, 2.58, 46.22], [1.1, 16.04, 46.21], [2.77, 3.5, 44.49], [3.59, 0.8, 44.48], [1.18, 1.57, 43.15], [0.52, 4.27, 43.15], [2.06, 3.15, 42.76], [4.31, 0.45, 42.75], [2.82, 15.65, 41.87], [3.54, 2.18, 41.87], [1.21, 3.2, 40.8], [0.49, 0.51, 40.8], [1.96, 15.72, 39.92], [4.4, 2.25, 39.92], [2.89, 1.1, 39.52], [3.48, 3.79, 39.52], [0.46, 1.91, 38.18], [1.24, 15.38, 38.18], [3.48, 0.04, 36.84], [2.88, 2.73, 36.84], [4.4, 1.58, 36.44], [1.96, 4.27, 36.44], [0.49, 3.32, 35.56], [1.21, 0.63, 35.56], [3.54, 1.63, 34.48], [2.82, 4.33, 34.48], [4.32, 3.39, 33.66], [2.04, 0.69, 33.65], [0.53, 15.71, 33.2], [1.16, 2.24, 33.19], [2.79, 0.31, 31.9], [3.54, 3.03, 31.93], [1.1, 3.94, 30.26], [0.59, 1.25, 30.24], [2.15, 0.18, 30.16], [4.18, 2.86, 30.2], [2.95, 1.71, 29.29], [3.33, 15.14, 29.15], [3.42, 10.2, 47.15], [2.93, 12.89, 47.16], [4.19, 11.73, 46.27], [2.17, 14.42, 46.27], [0.59, 13.35, 46.22], [1.1, 10.66, 46.21], [2.77, 14.27, 44.49], [3.59, 11.58, 44.48], [1.18, 12.35, 43.15], [0.52, 15.04, 43.15], [2.06, 13.92, 42.76], [4.31, 11.23, 42.75], [2.82, 10.26, 41.87], [3.54, 12.95, 41.87], [1.21, 13.98, 40.8], [0.49, 11.28, 40.8], [1.96, 10.33, 39.92], [4.4, 13.02, 39.92], [2.89, 11.87, 39.52], [3.48, 14.56, 39.52], [0.46, 12.69, 38.18], [1.24, 10.0, 38.18], [3.48, 10.81, 36.84], [2.88, 13.51, 36.84], [4.4, 12.36, 36.44], [1.96, 15.05, 36.44], [0.49, 14.1, 35.56], [1.21, 11.4, 35.56], [3.55, 12.41, 34.46], [2.82, 15.1, 34.47], [4.31, 14.15, 33.62], [2.05, 11.47, 33.64], [0.52, 10.33, 33.19], [1.18, 13.03, 33.19], [2.77, 11.1, 31.87], [3.6, 13.79, 31.84], [1.05, 14.74, 30.17], [0.59, 12.0, 30.19], [2.17, 10.93, 30.12], [4.2, 13.62, 30.09], [2.93, 12.44, 29.19], [3.52, 9.82, 29.18], [3.42, 4.81, 47.15], [2.93, 7.51, 47.16], [4.19, 6.34, 46.27], [2.17, 9.04, 46.27], [0.59, 7.96, 46.22], [1.1, 5.27, 46.21], [2.77, 8.88, 44.49], [3.59, 6.19, 44.48], [1.18, 6.96, 43.15], [0.52, 9.65, 43.15], [2.06, 8.54, 42.76], [4.31, 5.84, 42.75], [2.82, 4.87, 41.87], [3.54, 7.57, 41.87], [1.21, 8.59, 40.8], [0.49, 5.89, 40.8], [1.96, 4.94, 39.92], [4.4, 7.64, 39.92], [2.89, 6.48, 39.52], [3.48, 9.18, 39.52], [0.46, 7.3, 38.18], [1.24, 4.61, 38.18], [3.48, 5.43, 36.84], [2.88, 8.12, 36.84], [4.4, 6.97, 36.44], [1.96, 9.66, 36.44], [0.49, 8.71, 35.56], [1.21, 6.02, 35.56], [3.55, 7.02, 34.47], [2.82, 9.71, 34.47], [4.32, 8.77, 33.64], [2.04, 6.08, 33.64], [0.53, 4.95, 33.19], [1.18, 7.65, 33.2], [2.79, 5.74, 31.88], [3.61, 8.42, 31.85], [1.15, 9.28, 30.13], [0.59, 6.63, 30.17], [2.16, 5.53, 30.15], [4.22, 8.24, 30.11], [2.93, 7.09, 29.16], [3.44, 4.39, 29.27]], "relaxed_positions_A": [[2.33, 1.35, 6.6], [4.66, 2.7, 7.15], [0.0, 0.0, 9.11], [2.33, 1.35, 10.88], [0.0, 2.69, 11.9], [2.33, 1.35, 13.86], [0.0, 2.69, 14.87], [0.0, 0.0, 16.67], [2.33, 1.35, 18.46], [0.0, 2.69, 19.48], [2.33, 1.35, 21.44], [0.01, 2.68, 22.44], [4.66, 16.08, 24.25], [2.29, 1.31, 26.0], [4.62, 2.71, 26.53], [4.66, 5.39, 6.6], [2.33, 6.74, 7.15], [2.33, 4.04, 9.11], [0.0, 5.39, 10.88], [2.33, 6.73, 11.9], [0.0, 5.39, 13.86], [2.33, 6.73, 14.87], [2.33, 4.04, 16.67], [0.0, 5.39, 18.46], [2.33, 6.73, 19.48], [0.0, 5.39, 21.44], [2.32, 6.74, 22.42], [2.38, 4.09, 24.23], [0.18, 5.44, 26.16], [2.52, 6.83, 26.83], [2.33, 9.43, 6.6], [4.66, 10.78, 7.15], [0.0, 8.08, 9.11], [2.33, 9.43, 10.88], [0.0, 10.78, 11.9], [2.33, 9.43, 13.86], [0.0, 10.78, 14.87], [0.0, 8.08, 16.67], [2.33, 9.43, 18.46], [0.0, 10.78, 19.48], [2.33, 9.43, 21.44], [0.01, 10.78, 22.44], [4.61, 8.09, 24.24], [2.13, 9.48, 26.06], [4.44, 10.69, 27.03], [4.66, 13.47, 6.6], [2.33, 14.82, 7.15], [2.33, 12.12, 9.11], [4.67, 13.47, 10.88], [2.33, 14.82, 11.9], [4.67, 13.47, 13.86], [2.33, 14.82, 14.87], [2.33, 12.12, 16.67], [4.67, 13.47, 18.46], [2.33, 14.82, 19.48], [4.67, 13.47, 21.44], [2.33, 14.8, 22.44], [2.38, 12.14, 24.31], [0.17, 13.4, 26.37], [2.52, 14.82, 26.9], [3.41, 15.59, 47.16], [2.93, 2.12, 47.16], [4.18, 0.96, 46.27], [2.16, 3.65, 46.27], [0.58, 2.58, 46.22], [1.09, 16.05, 46.21], [2.76, 3.5, 44.49], [3.58, 0.81, 44.48], [1.17, 1.58, 43.15], [0.51, 4.27, 43.15], [2.05, 3.15, 42.76], [4.3, 0.46, 42.76], [2.82, 15.65, 41.88], [3.53, 2.18, 41.88], [1.2, 3.21, 40.8], [0.48, 0.51, 40.8], [1.95, 15.72, 39.92], [4.4, 2.25, 39.92], [2.88, 1.1, 39.53], [3.47, 3.79, 39.53], [0.45, 1.92, 38.18], [1.23, 15.39, 38.18], [3.47, 0.04, 36.84], [2.88, 2.74, 36.84], [4.39, 1.59, 36.44], [1.95, 4.28, 36.44], [0.48, 3.33, 35.56], [1.2, 0.63, 35.56], [3.53, 1.63, 34.5], [2.81, 4.32, 34.49], [4.3, 3.36, 33.64], [2.05, 0.66, 33.63], [0.52, 15.7, 33.21], [1.16, 2.23, 33.21], [2.79, 0.3, 31.9], [3.54, 3.02, 31.93], [1.1, 3.95, 30.27], [0.57, 1.26, 30.25], [2.14, 0.19, 30.14], [4.18, 2.87, 30.17], [2.91, 1.75, 29.3], [3.36, 15.19, 29.16], [3.41, 10.21, 47.16], [2.93, 12.9, 47.16], [4.18, 11.74, 46.27], [2.16, 14.43, 46.27], [0.58, 13.36, 46.22], [1.09, 10.66, 46.21], [2.76, 14.28, 44.49], [3.58, 11.58, 44.48], [1.17, 12.35, 43.15], [0.51, 15.05, 43.15], [2.05, 13.93, 42.76], [4.3, 11.23, 42.76], [2.82, 10.27, 41.88], [3.53, 12.96, 41.88], [1.2, 13.98, 40.8], [0.48, 11.29, 40.8], [1.95, 10.34, 39.92], [4.4, 13.03, 39.92], [2.88, 11.88, 39.53], [3.47, 14.57, 39.53], [0.45, 12.69, 38.18], [1.23, 10.0, 38.18], [3.47, 10.82, 36.84], [2.88, 13.51, 36.84], [4.39, 12.36, 36.44], [1.95, 15.05, 36.44], [0.48, 14.1, 35.56], [1.2, 11.41, 35.56], [3.54, 12.4, 34.47], [2.82, 15.09, 34.47], [4.28, 14.12, 33.56], [2.05, 11.44, 33.62], [0.51, 10.32, 33.22], [1.18, 13.02, 33.21], [2.76, 11.1, 31.88], [3.63, 13.79, 31.79], [1.07, 14.75, 30.18], [0.56, 11.98, 30.19], [2.16, 10.92, 30.1], [4.22, 13.61, 29.98], [2.86, 12.47, 29.21], [3.53, 9.84, 29.22], [3.41, 4.82, 47.16], [2.93, 7.51, 47.16], [4.18, 6.35, 46.27], [2.16, 9.04, 46.27], [0.58, 7.97, 46.22], [1.09, 5.27, 46.21], [2.76, 8.89, 44.49], [3.58, 6.2, 44.48], [1.17, 6.97, 43.15], [0.51, 9.66, 43.15], [2.05, 8.54, 42.76], [4.3, 5.85, 42.76], [2.82, 4.88, 41.88], [3.53, 7.57, 41.88], [1.2, 8.59, 40.8], [0.48, 5.9, 40.8], [1.95, 4.95, 39.92], [4.4, 7.64, 39.92], [2.88, 6.49, 39.53], [3.47, 9.18, 39.53], [0.45, 7.3, 38.18], [1.23, 4.61, 38.18], [3.47, 5.43, 36.84], [2.88, 8.12, 36.84], [4.39, 6.97, 36.44], [1.95, 9.67, 36.44], [0.48, 8.72, 35.56], [1.2, 6.02, 35.56], [3.54, 7.01, 34.48], [2.81, 9.71, 34.48], [4.3, 8.75, 33.62], [2.05, 6.05, 33.62], [0.52, 4.94, 33.21], [1.17, 7.63, 33.22], [2.78, 5.73, 31.88], [3.59, 8.42, 31.87], [1.16, 9.28, 30.17], [0.58, 6.64, 30.2], [2.15, 5.53, 30.12], [4.21, 8.24, 30.11], [2.92, 7.11, 29.19], [3.45, 4.41, 29.27]], "largest_force_eV_per_A": 0.026}, "notes_on_the_results": {"warnings": ["The slab of Ta₂O₅ carries a field, by which its levels are put 0.22 eV lower at the interface than in its middle. The values are less sure for that.", "In r²SCAN's narrower gaps the two crystals' bands overlap, so charge that passes between them may make the offsets too small."]}, "run_times": ["structure search with the learned potential PET-MAD and D3 (186 atoms): 580 s on 16 vCPUs (AMD EPYC).", "r²SCAN+rVV10 potentials and edges of a bulk crystal in our DFT code, 2 runs (5 to 14 atoms): 4 to 9 s each on 16 vCPUs (AMD EPYC, Intel Xeon).", "HSE06 band edges of a bulk crystal in our DFT code, 2 runs (5 to 14 atoms): 7 to 10 s each on 16 vCPUs (AMD EPYC).", "r²SCAN+rVV10 relaxation of a slab in our DFT code, 3 runs (60 to 186 atoms): 108 to 1,500 s each on 16 vCPUs (Intel Xeon).", "r²SCAN+rVV10 single point of a slab in our DFT code, 3 runs (60 to 186 atoms): 174 to 901 s each on 16 vCPUs (Intel Xeon)."]}